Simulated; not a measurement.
{"formula": "Ta15W", "space_group": "Pm-3m", "property": "orbital make-up of the electronic states", "method": {"name": "r²SCAN, with Löwdin's projections of the states", "program": "our DFT code", "known_error": "In our tests on 61 crystals, our DFT code and VASP agreed within 0.05 eV on a centre and 1 point on a share nine times in ten, but another choice of orbitals often changes a share by 10 to 60% of itself, and typically moves a centre by 0.1 eV, or by 0.3 for an early metal's d and 0.7 for a metal's p."}, "notes": ["Our DFT code projects the states on free atoms' orbitals, made orthogonal by Löwdin's method, and our own script averages over energy, so counts and shares are approximate.", "A shell's centre is the mean energy of the middle 80% of its filled states, over all its element's atoms, and its marks are the means around their 10% and 90% points. Its count includes its share of the bonds, so a formally empty shell has one too.", "Energies are from the Fermi level, and states are counted down to −17 eV. A shell may have gaps between its marks, so its centre is a mean and needn't be a level. Weight in a distant band can pull a mark far out, and the centre too.", "Densities of states are of both spins, and are converged to about 5%, except beside narrow peaks and in dips. Those at the Fermi level are averaged over about 0.1 eV, so beside a steep edge they take in its tail.", "The rest of the states lies in shells that aren't named, such as most elements' outer s, or in no orbital, as between the atoms. Most metals' empty p shells aren't projected on, so their neighbours' counts and shares take in part of that weight.", "These states are calculated without spin–orbit coupling, which would split Ta 5d and W 5d."], "structure": {"cell": {"a": 6.59}, "sites": [["Ta", "1a", 0, 0, 0], ["Ta", "3c", 0, 0.5, 0.5], ["Ta", "3d", 0.5, 0, 0], ["Ta", "8g", 0.2528, 0.2528, 0.2528], ["W", "1b", 0.5, 0.5, 0.5]], "relaxed_in": "r²SCAN", "starting_structure": "a guess, made by putting other elements into another crystal's structure, and relaxing or resizing it with learned potentials"}, "values": {"filled_shells": {"Ta 5d": {"electrons_per_atom": 4.0, "centre_eV": -1.75, "lower_mark_eV": -3.9, "upper_mark_eV": -0.3}, "W 5d": {"electrons_per_atom": 5.0, "centre_eV": -1.97, "lower_mark_eV": -3.9, "upper_mark_eV": -0.5}}, "states_at_the_fermi_level_per_eV_per_atom": 1.2, "mean_states_per_eV_per_atom_in_ranges_from_the_fermi_level": {"−1.5 to 0 eV": 1.46, "−0.3 to 0 eV": 1.47, "0 to 0.3 eV": 1.03, "0 to 1.5 eV": 0.57}, "shares_at_the_fermi_level_percent": {"Ta 5d": 81, "W 5d": 4, "the rest": 15}, "states_at_the_fermi_level_per_eV_per_atom_of_its_element": {"Ta 5d": 1.03, "W 5d": 0.73}}, "ground_state": {"method": "r²SCAN", "program": "our DFT code", "energy_above_hull_meV_per_atom": 13, "magnetic_order": "none"}, "notes_on_the_results": {"notes": ["Within 1.5 eV of the Fermi level the density of states, per eV and atom and averaged over about 0.1 eV, is highest (1.84) at the lower end of that range. Within 1.5 eV of the Fermi level it is lowest (0.25) at +1.40 eV."]}, "run_times": {"this_property": ["Our DFT code, r²SCAN single point with density of states (16 atoms, 6×6×6 k-mesh, 10×10×10 k-mesh for the density of states): 18 s on 16 vCPUs (AMD EPYC)."]}}